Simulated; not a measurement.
{"formula": "Hf8Pd3In", "space_group": "P4/mmm", "property": "plasma frequency and Fermi velocity", "method": {"name": "r²SCAN", "program": "The DFT code and BoltzTraP2 26.3.1", "known_error": "In our tests on 28 metals, its plasma frequencies missed the measured ones by 13% in the median and were mostly too high, most of all in the magnets Fe and FeSn, at 1.7 and 2.6 times the measured."}, "notes": ["BoltzTraP2 interpolated the bands from 240 irreducible k-points. The sums over the Fermi surface are at 300 K, without spin–orbit coupling. The plasma frequency is Drude's, unscreened. All electrons are taken to have one mean free path λ, which isn't calculated. Correlations that make electrons heavier are left out."], "structure": {"cell": {"a": 3.266, "c": 22.487}, "sites": [["Hf", "2g", 0, 0, 0.165], ["Hf", "2g", 0, 0, 0.3181], ["Hf", "2h", 0.5, 0.5, 0.0763], ["Hf", "2h", 0.5, 0.5, 0.4079], ["Pd", "1a", 0, 0, 0], ["Pd", "2h", 0.5, 0.5, 0.2425], ["In", "1b", 0, 0, 0.5]], "relaxed_in": "r²SCAN", "starting_structure": "a guess, made by putting other elements into another crystal's structure, and relaxing or resizing it with learned potentials"}, "values": {"plasma_frequency_eV": 3.66, "rms_fermi_velocity_1e5_m_per_s": 3.88, "resistivity_times_mean_free_path_1e-16_ohm_m2": 15.3, "lowest_plasma_frequency_eV": 2.8, "highest_plasma_frequency_eV": 4.02, "resistivity_times_mean_free_path_along_best_axis_1e-16_ohm_m2": 12.5, "resistivity_times_mean_free_path_along_worst_axis_1e-16_ohm_m2": 28.0}, "ground_state": {"method": "r²SCAN", "program": "dft", "energy_above_hull_meV_per_atom": 0, "magnetic_order": "none"}, "notes_on_the_results": {"notes": ["The plasma frequency is 4.02 eV in the ab plane and 2.80 along c, with a root mean square of 3.66. On their own k-mesh, these sums have 0.68 states per eV and atom at the Fermi level.", "The resistivity times λ is 12.5 × 10⁻¹⁶ Ω m² in the ab plane and 28.0 along c, with a harmonic mean of 15.3."]}, "run_times": {"this_property": ["r²SCAN single point with band energies, 5 runs (12 atoms, 196 k-points): from 13 s (bands at 56 k-points) to 51 s (bands at 320 k-points) on 16 vCPUs, summing to 2.3 min.", "BoltzTraP2, band interpolation and Boltzmann transport, 3 runs (12 atoms, 9 bands): from 3 s (56 irreducible k-points) to 5 s (240 irreducible k-points) on 4 vCPUs (AMD EPYC), summing to 11 s.", "Together these used 37 vCPU-minutes."]}}